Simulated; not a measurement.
{"reaction": "Rh(C2H4)Cp + Cl2 → Rh(C2H4)CpCl2", "what": "Oxidative addition in the gas: the metal inserts into the Cl–Cl bond of Cl2.", "abbreviations": {"Cp": "cyclopentadienyl, C5H5"}, "about": "One reaction of two uncharged molecules in the gas. The first is a precursor for atomic layer or chemical vapour deposition, a fragment of one or the product of its earlier exchanges, and the other a co-reactant, etchant, by-product or radical that it may meet. Such reactions run where doses overlap, and are only analogues of those on a surface. The reaction was listed by rule, so the same pair may react faster in another way, and its molecules may never have been made. Each is taken as a monomer, though some, such as BH3 and many of Al's, dimerise. Formulas show which atoms are joined, and no multiple bonds.", "method": {"program": "PySCF 2.15.1, in Gaussian basis sets with density fitting. Elements beyond Kr have scalar-relativistic core potentials, and lighter ones no relativity.", "search": "The learned potential OrbMol-v2 searched each molecule's shapes, conformers and spins. It sought the path from random guesses with the bonds half made, and by drawing the free molecules together, and followed each saddle down on both sides. Isomers of one complex are taken to interconvert freely.", "structures": "The lowest few forms of each molecule and the lowest path's saddles were relaxed in ωB97X-D3(BJ), in def2-TZVP with def2-SVP on C and H. So were that path's intermediates, and the reactants' complex and the deepest one where the potential binds them by over 34 kJ/mol, in one whole spin. That functional also gave the harmonic vibrations (by finite differences), the dipoles, the Mayer bond orders and the Hirshfeld charges, whose free atoms are spherical, spin-restricted Hartree–Fock ones.", "energies": "Single points on those structures in def2-TZVPD, with no counterpoise correction. ωB97M-V is the main method, and each molecule has the spin that is lowest in it. Open shells are unrestricted, and so is a singlet saddle, pair's complex or molecule with a partly filled d shell, where ωB97X-D3(BJ) finds that lower. Those states were tested for stability only in that functional, from which the others start. The d⁰ molecules of Cr, Ru and Os were tested too, unless a doubt says otherwise, but are taken as open shells only where all four functionals prefer that by 8 kJ/mol or more, since exact exchange favours it. Other singlet molecules are restricted and untested. r²SCAN has no exact exchange, and usually puts barriers too low. Spin–orbit coupling is left out, but for the levels of free O, OH and halogen atoms, which are from separate first-order PBE0 runs in our DFT code.", "CCSD(T)": "On restricted Hartree–Fock orbitals with a frozen core, in def2-TZVPP, plus MP2's change on going to def2-QZVPP. It isn't extrapolated to a complete basis. Transition metals' outer s and p shells, and the d shells of Ga to Br and In to I, are correlated in these valence bases with no counterpoise correction, which overbinds their saddles and complexes (by up to 26 kJ/mol, or 39%, in a few tests in MP2).", "thermal_terms": "Ideal gases at 1 bar, of rigid rotors with unscaled harmonic vibrations, each in one conformer. The entropy of modes under about 100 cm⁻¹ is damped by Grimme's formula. All the methods share these terms."}, "known_errors": ["Against measurements on small molecules, ωB97M-V missed three of our five marks. Its reaction enthalpies are off by 7 kJ/mol on average (8%) in 27 cases with no transition metal, which passed, and by 20 (24%) in 14 with one, which missed. Its 16 rates of abstraction are off threefold on average, which passed. Its 12 other rates are off twentyfold, and their changes between like cases by 106%, which missed. The worst are its only two of transition metals: Ti(NMe2)4 with NH3 is ten million times too slow, for no known reason, and Fe(CO)4 with H2, which changes spin, 20,000 times too fast. Its 20 activation energies are off by 7 kJ/mol (42%), which missed. In that order CCSD(T), which lacks that Ti case, is off by 6%, 16%, elevenfold, eightfold and 21%. Four more cases have no calculated rate. Nearly all the rates are of silanes and germanes, and none is of Mo, W, Ru, Rh or Ir, nor of an exchange between centres, a silylation, an addition to an oxo or a transfer of O.", "In 47 random cases with a rate, most of them small, a separate search from other random starts gave one over ten times higher in 1 (2%), by 300,000 times, and over ten times lower in 2.", "DFT refines only the potential's lowest saddle for a stage, unless that fails. "], "molecules": {"Rh(C2H4)Cp": {"spin": "singlet", "other_spins_over_it_kJ_mol": {"triplet": {"ωB97M-V": 27.5, "PW6B95-D3(BJ)": 28.3, "PBE0-D3(BJ)": 26.4, "r²SCAN-D4": 26.0}}, "charges_e": ["Rh +0.31"], "dipole_D": 0.88, "symmetry_number": 1}, "Cl2": {"spin": "singlet", "reacting_bonds": ["Cl–Cl 1.98 Å, order 1.10"], "charges_e": ["Cl -0.00"], "dipole_D": 0.0, "symmetry_number": 2}, "Rh(C2H4)CpCl2": {"spin": "singlet", "reacting_bonds": ["Rh–Cl 2.34 Å, order 0.85", "Rh–Cl 2.32 Å, order 0.84"], "charges_e": ["Rh +0.42"], "dipole_D": 7.85, "symmetry_number": 1}}, "the_parted_bond_in_the_product": "Cl–Cl 3.27 Å, order 0.00", "reaction_enthalpy_at_298_K_kJ_mol": {"ωB97M-V": -309.8, "PW6B95-D3(BJ)": -307.9, "PBE0-D3(BJ)": -308.9, "r²SCAN-D4": -336.5, "CCSD(T)": -320.6, "range": "28.6 kJ/mol, 9% of their mean size", "signs": "agree"}, "of_which_zero_point_kJ_mol": 10.4, "reaction_entropy_at_298_K_J_mol_K": -151.5, "ωB97M-V_reaction_free_energy_at_1_bar_kJ_mol": {"100 °C": -253.1, "200 °C": -237.8, "300 °C": -222.7, "400 °C": -207.6}, "paths": [{"whole_spin": "singlet", "tries": 320, "path": "The lowest found, which DFT didn't confirm whole, so it has no rate. A lower one may exist.", "another_search": "Those tries were in two searches, of which the other found no path.", "stages": [{"no_saddle_in_DFT": "The potential has one between the reactants' complex and the product. DFT converged no saddle from it.", "electronic_energy_of_the_potentials_saddle_over_the_free_reactants_kJ_mol": {"ωB97M-V": -126.2, "PW6B95-D3(BJ)": -144.7, "PBE0-D3(BJ)": -150.4, "r²SCAN-D4": -185.6, "range": "59.4 kJ/mol, 39% of their mean size", "signs": "agree"}}]}], "run_times": ["search over shapes, conformers and spins, with the learned potential OrbMol-v2, 3 runs (2 to 19 atoms): 12 to 145 s each on 4 vCPUs (AMD EPYC, Intel Xeon).", "ωB97X-D3(BJ) relaxations and vibrations, and single points in four functionals, in PySCF, 2 runs (17 to 19 atoms): 2,237 to 4,368 s each on 8 vCPUs (AMD EPYC).", "ωB97X-D3(BJ) relaxations and vibrations, and single points in four functionals, in PySCF (2 atoms): 15 s on 4 vCPUs (Intel Xeon).", "search for a reaction's path, with the learned potential OrbMol-v2, 2 runs (19 atoms): 1,108 to 1,596 s each on 16 vCPUs (AMD EPYC).", "ωB97X-D3(BJ) relaxation of a complex, in PySCF, 2 runs (19 atoms): 1,835 to 2,827 s each on 8 vCPUs (AMD EPYC, Intel Xeon).", "ωB97X-D3(BJ) saddle search and vibrations, and single points in four functionals, in PySCF (19 atoms): 8,102 s on 8 vCPUs (AMD EPYC).", "CCSD(T) in a triple-zeta basis, and MP2 in that and a quadruple-zeta one, in PySCF, 2 runs (17 to 19 atoms): 5,157 to 12,095 s each on 32 vCPUs (AMD EPYC).", "CCSD(T) in a triple-zeta basis, and MP2 in that and a quadruple-zeta one, in PySCF (2 atoms): 20 s on 4 vCPUs (AMD EPYC)."]}